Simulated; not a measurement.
{"property": "cleavage with guests", "host": "Ir", "host_structure": "fcc", "plane": "(1 1 1)", "guest": "Ca on Ir sites", "coverage": "3.91 per nm², which is 1 in 4 of the plane's own cells", "series": ["The cleavage of fcc Ir on (1 1 1), with guests on Ir sites, 1 in 4 cells", "The cleavage of fcc Ir on (1 1 1), with Ca on Ir sites"], "definition": "The guests lie in an ordered sheet at the cut. The work of separation is the energy to part the crystal at a cut, per unit area, and so is the sum of the two new faces' energies. The rigid one moves the two sides apart with no atom relaxed, and the traction is its slope with the opening. The relaxed work's change for each guest is the guest's energy on the new face less that in the crystal, which is the segregation energy in Rice and Wang's theory of embrittlement. A negative one weakens the crystal. The number of guests is fixed, as in a fast fracture, and every cell is neutral. The relaxed work takes them from their lowest form in the crystal to their lowest on a face, and the rigid one parts the crystal as it has relaxed around them. The rigid values are those of one cut. The cut one layer further along, or one that leaves the guests on the other half, can be weaker. Other defects of the same atoms in the crystal, such as an interstitial guest beside a vacancy, weren't searched, and may be lower. The z axis is the plane's normal, so a slab's upper face is (1 1 1).", "method": "r²SCAN in VASP 6.6.1 (a patched build), on 28 sites that are 15.5 Å thick, in a cell of 5.44 × 5.44 Å at 60°, with about 12.5 Å of vacuum once they're apart. The learned potential PET-MAD ranked the plane's cuts, of which r²SCAN's lowest was taken, and searched the clean faces for a reconstruction in this cell. It then relaxed the guest from the faces' outermost Ir sites, and from each sort of Ir site in the crystal, in 22 relaxations. r²SCAN relaxed the lowest forms, and every value and structure here is DFT's. In the crystal the plane's lattice and the cell's lean were held, and its height relaxed on the coarser mesh, so the traction at no opening isn't quite zero. The guest was given no moment of its own in its relaxations. In the guest's relaxations, the host's own atoms were given moments only on a face whose clean form has some. Proposed forms in which a layer peels off, or a whole dense plane of a clean face slides onto other sites, were left out, since in a metastable crystal they begin another phase. The slab's middle, with 4 of its atoms, was held as in the crystal. The rest was relaxed on 25 k-points, and the energy is on 75 k-points, with Methfessel–Paxton smearing of 0.16 eV and, where its faces differ, a dipole correction. A relaxation had that only if the slab has a gap and its two vacuum levels differ by over 1 eV. The closed cell has the same points in the plane, and its cut was opened by lengthening its third vector, with fewer points along that as it opens, which can move the curve's tail by up to 3% of the work. All values are from plane waves to 600 eV and the PAW datasets Ir_sv_GW and Ca_sv_GW. Stresses were corrected for the basis's Pulay stress. Moments, parallel on each face, were tried on any d elements among the atoms that lose bonds. A magnetic state is given if it's over 4 meV lower, so where moments are just setting in, a traction can be too high by a few per cent of the peak. PBEsol, RPBE and r²SCAN+rVV10 repeated the key energies, and the traction at r²SCAN's peak, as single points on its structures, strained to their own lattices, but for r²SCAN+rVV10, which is on r²SCAN's. The other functionals had the starting moments of r²SCAN's magnetic states, and tried no others. Bader's charges are from critic2. Neighbours are listed out to 3.32 Å, or to 1.22 times the nearest one's distance if that is more, and gaps are those on the k-mesh. There is no spin–orbit coupling, zero-point motion or temperature.", "known_errors": "On the cases calculated so far, the main method missed its check against published measurements, most of them taken from abstracts or at second hand: against solutes' measured enthalpies of segregation to elements' surfaces, the sign was right in 63 of 69. The size was off by 85% (0.33 eV) at the median of 30, and typically 1.7 times the measured one, and the order was right in 87% of the pairs whose measurements differ by over 30%. In a few tests, a finer k-mesh, a thicker slab or single points in a second code, our DFT code, moved a guest's change in the relaxed work by about 0.01 eV, or under 1% of its cell's work. A harder search of 9 random cases moved none by over 0.01 eV. Those forms are included, but a face, or a guest on a site, may have a lower one too. The changes in the rigid work and the traction depend far more on the guest's form, and on how it lies to the cut: with N in AlN, two equally low forms give the first as 0.0 and −1.0 eV. ", "change_in_the_relaxed_work_eV_per_guest": {"r2SCAN": -2.12, "PBEsol": -2.13, "RPBE": -2.05, "r2SCAN+rVV10": -2.22}, "agreement_on_that_change": "The methods agree on the sign. They span 0.17 eV, or 8% of their mean size.", "change_in_the_relaxed_work_percent": {"r2SCAN": -26.3, "PBEsol": -25.2, "RPBE": -30.2, "r2SCAN+rVV10": -23.5}, "change_in_the_rigid_work_eV_per_guest": {"r2SCAN": -0.56, "PBEsol": -0.61, "RPBE": -0.56, "r2SCAN+rVV10": -0.67}, "change_in_the_peak_traction_percent": {"r2SCAN": -13.0, "PBEsol": -13.0, "RPBE": -14.4, "r2SCAN+rVV10": -12.6}, "agreement_on_the_traction's_change": "The methods agree on the sign. They span 1.8 percentage points, or 14% of their mean size.", "relaxed_work_of_separation_J_per_m2": {"with_guests": {"r2SCAN": 3.71, "PBEsol": 3.98, "RPBE": 2.9, "r2SCAN+rVV10": 4.51}, "clean": {"r2SCAN": 5.04, "PBEsol": 5.33, "RPBE": 4.15, "r2SCAN+rVV10": 5.9}}, "peak_traction_GPa": {"with_guests": {"r2SCAN": 37.0, "PBEsol": 38.9, "RPBE": 32.0, "r2SCAN+rVV10": 39.4}, "clean": {"r2SCAN": 42.5, "PBEsol": 44.7, "RPBE": 37.3, "r2SCAN+rVV10": 45.1}}, "cut": {"bonds_broken_in_the_cell": "12 Ir–Ir of 2.72 Å", "outermost_atoms": "4 Ir on both faces", "gap_between_its_atomic_planes_ang": 2.22}, "perfect_crystal_r2SCAN": {"space_group": "Fm-3m (225)", "conventional_cell_to_which_the_indices_refer": {"a_ang": 3.843}, "atoms": [{"element": "Ir", "neighbours_ang": "12 Ir at 2.718", "bader_charge_e": 0.0}]}, "guest_in_the_crystal_r2SCAN": {"distance_from_the_cut's_middle_ang": 1.16, "neighbours_ang": "6 Ir at 2.718, 6 Ir at 2.810", "bader_charge_e": 1.21, "expansion_along_the_normal_ang": 0.15, "starts_on_the_coarser_mesh": [{"start": "one of the search's", "ended": "as the one given"}], "structure": {"cell_ang": [[5.435, 0.0, 0.0], [2.718, 4.707, 0.0], [-2.718, -1.569, 15.685]], "atoms_ang": ["Ir 1.359 0.785 1.076", "Ir 2.716 1.568 3.372", "Ir 4.077 2.354 5.602", "Ir 5.433 3.137 7.835", "Ir 6.794 3.923 10.004", "Ir 8.127 4.692 12.254", "Ir 2.691 3.153 1.190", "Ir 4.077 3.924 3.372", "Ir 5.433 4.709 5.609", "Ir 6.794 5.495 7.835", "Ir 8.152 6.277 10.072", "Ir 9.512 7.091 12.254", "Ir 10.871 7.845 14.565", "Ir 4.077 0.754 1.190", "Ir 5.437 1.568 3.372", "Ir 6.794 2.350 5.609", "Ir 8.156 3.137 7.835", "Ir 9.512 3.921 10.072", "Ir 10.897 4.692 12.254", "Ir 12.230 5.492 14.565", "Ir 5.462 3.153 1.190", "Ir 6.794 3.923 3.440", "Ir 8.156 4.709 5.609", "Ir 9.512 5.492 7.843", "Ir 10.872 6.277 10.072", "Ir 12.230 7.061 12.369", "Ir 13.589 7.845 14.565", "Ca 9.512 5.492 14.565"]}}, "guest_on_a_face_r2SCAN": {"face": "upper", "height_over_the_host's_outermost_atom_ang": 1.16, "neighbours_ang": "6 Ir at 2.955", "bader_charge_e": 1.39, "work_function_eV": {"upper_face": 2.96, "lower_face": 5.54}, "starts_on_the_coarser_mesh": [{"start": "one of the search's", "ended": "as the one given"}], "structure": {"cell_ang": [[5.435, 0.0, 0.0], [2.718, 4.707, 0.0], [0.0, 0.0, 25.8]], "atoms_ang": ["Ir 1.359 0.784 6.299", "Ir 2.718 1.569 8.459", "Ir 4.077 2.353 10.674", "Ir 5.436 3.138 12.907", "Ir 6.795 3.922 15.111", "Ir 8.163 4.713 17.341", "Ir 2.719 3.137 6.299", "Ir 4.077 3.922 8.459", "Ir 5.434 4.708 10.674", "Ir 6.795 5.491 12.907", "Ir 8.154 6.276 15.128", "Ir 9.512 7.049 17.341", "Ir 10.883 7.838 19.486", "Ir 4.077 0.786 6.299", "Ir 5.435 1.569 8.459", "Ir 6.795 2.351 10.674", "Ir 8.153 3.138 12.907", "Ir 9.512 3.923 15.128", "Ir 10.861 4.713 17.341", "Ir 12.230 5.505 19.486", "Ir 5.434 3.137 6.299", "Ir 6.795 3.922 8.465", "Ir 8.156 4.708 10.674", "Ir 9.512 5.491 12.907", "Ir 10.871 6.276 15.128", "Ir 12.230 7.060 17.384", "Ir 13.577 7.838 19.486", "Ca 9.512 5.491 20.645"]}}, "clean_slab_r2SCAN": {"work_function_eV": 5.52, "largest_move_from_the_crystal's_sites_ang": 0.06}, "rigid_opening_with_guests_r2SCAN": {"columns": ["opening_ang", "energy_J_per_m2", "traction_GPa"], "rows": ["0 | 0.0 | 0.31", "0.25 | 0.472 | 31.4", "0.45 | 1.175 | 37.0", "0.65 | 1.901 | 34.8", "0.9 | 2.692 | 28.2", "1.4 | 3.75 | 15.0", "2.2 | 4.458 | 4.61", "apart | 4.763 | –"]}, "rigid_opening_clean_r2SCAN": {"columns": ["opening_ang", "energy_J_per_m2", "traction_GPa"], "rows": ["0 | 0.0 | 0.13", "0.25 | 0.559 | 36.9", "0.45 | 1.374 | 42.5", "0.65 | 2.193 | 38.8", "0.9 | 3.059 | 30.3", "1.4 | 4.162 | 15.0", "2.2 | 4.844 | 4.21", "apart | 5.117 | –"]}, "run_times": ["r²SCAN relaxation of the crystal, in VASP (1 atoms): 229 s on 16 vCPUs (AMD EPYC).", "a search of cuts and their faces on the learned potential PET-MAD (7 atoms): 72 s on 16 vCPUs (Intel Xeon).", "r²SCAN relaxation of a slab, in VASP (7 atoms): 129 s on 16 vCPUs (AMD EPYC).", "r²SCAN trial of moments, in VASP (7 atoms): 237 s on 16 vCPUs (Intel Xeon).", "r²SCAN relaxation of a slab, from a shake, in VASP (7 atoms): 463 s on 16 vCPUs (Intel Xeon).", "a search of faces in a wider cell on the learned potential PET-MAD (28 atoms): 228 s on 16 vCPUs (AMD EPYC).", "r²SCAN relaxation of a slab, in VASP, 2 runs (28 atoms): 318 to 1,046 s each on 32 vCPUs (AMD EPYC).", "r²SCAN trial of moments, in VASP (28 atoms): 802 s on 32 vCPUs (AMD EPYC).", "r²SCAN relaxation of a slab, from a shake, in VASP (28 atoms): 2,228 s on 32 vCPUs (AMD EPYC).", "a search of a guest's sites on the learned potential PET-MAD (28 atoms): 85 s on 16 vCPUs (AMD EPYC).", "r²SCAN single point of the closed cell, in VASP, 3 runs (28 atoms): 291 to 797 s each on 32 vCPUs (AMD EPYC, Intel Xeon).", "r²SCAN single point of a slab, in VASP, 4 runs (28 atoms): 867 to 3,643 s each on 32 vCPUs (AMD EPYC, Intel Xeon).", "r²SCAN single point of a partly opened cut, in VASP, 12 runs (28 atoms): 594 to 1,676 s each on 32 vCPUs (AMD EPYC, Intel Xeon).", "PBEsol relaxation of the crystal, in VASP (1 atoms): 30 s on 16 vCPUs (AMD EPYC).", "PBEsol single point of the closed cell, in VASP, 2 runs (28 atoms): 295 to 393 s each on 32 vCPUs (AMD EPYC, Intel Xeon).", "PBEsol single point of a slab, in VASP, 4 runs (28 atoms): 320 to 1,968 s each on 32 vCPUs (AMD EPYC, Intel Xeon).", "PBEsol single point of a partly opened cut, in VASP, 2 runs (28 atoms): 283 to 353 s each on 32 vCPUs (Intel Xeon).", "RPBE relaxation of the crystal, in VASP (1 atoms): 33 s on 16 vCPUs (AMD EPYC).", "RPBE single point of the closed cell, in VASP, 2 runs (28 atoms): 279 to 548 s each on 32 vCPUs (AMD EPYC).", "RPBE single point of a slab, in VASP, 4 runs (28 atoms): 313 to 927 s each on 32 vCPUs (AMD EPYC, Intel Xeon).", "RPBE single point of a partly opened cut, in VASP, 2 runs (28 atoms): 412 to 482 s each on 32 vCPUs (AMD EPYC).", "r²SCAN+rVV10 single point of the closed cell, in VASP, 2 runs (28 atoms): 389 to 567 s each on 32 vCPUs (AMD EPYC, Intel Xeon).", "r²SCAN+rVV10 single point of a slab, in VASP, 4 runs (28 atoms): 949 to 3,677 s each on 32 vCPUs (AMD EPYC, Intel Xeon).", "r²SCAN+rVV10 single point of a partly opened cut, in VASP, 2 runs (28 atoms): 936 to 972 s each on 32 vCPUs (AMD EPYC, Intel Xeon).", "r²SCAN relaxation of the crystal with its guest, in VASP (28 atoms): 939 s on 32 vCPUs (AMD EPYC)."]}